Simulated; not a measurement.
{"formula": "Bi7ScTi6O24", "space_group": "P1", "property": "band gap", "method": {"name": "HSE06, without phonons or spin–orbit coupling, but for the values that name the coupling", "program": "dft", "known_error": "In our tests on 25 oxides of early transition metals to which it gave 2 to 4 eV, HSE06 missed the measured gap, mostly an edge of absorption, by 0.4 eV on average, and was usually too wide."}, "notes": ["HSE06's band edges were sought on its k-mesh, at points where the ground state's bands lie at or near their edges, and where its own levels pointed to a narrower gap. So a place that symmetry doesn't fix is usually taken from those bands, and is only rough.", "The change that spin–orbit coupling makes to the gap is from HSE06 made self-consistent with it.", "Coordinates of k are in the reciprocal axes of the conventional cell."], "values": {"band_gap_eV": 3.58, "gap_type": "indirect", "valence_top_at": "near k = (0.29, −0.45, 0.08)", "conduction_bottom_at": "Γ", "least_direct_gap_eV": 3.79, "least_direct_gap_at": "Γ", "band_gap_with_spin_orbit_eV": 3.18, "least_direct_gap_with_spin_orbit_eV": 3.39}, "structure": {"cell": {"a": 5.334, "b": 5.403, "c": 16.968, "alpha": 80.85, "beta": 89.9, "gamma": 89.29}, "sites": [["Bi", "1a", 0, 0, 0], ["Bi", "1a", 0.0039, 0.1634, 0.7325], ["Bi", "1a", 0.0018, 0.8973, 0.2795], ["Bi", "1a", 0.0364, 0.3031, 0.4338], ["Bi", "1a", 0.5085, 0.8018, 0.4335], ["Bi", "1a", 0.5336, 0.6668, 0.734], ["Bi", "1a", 0.5436, 0.3976, 0.2788], ["Sc", "1a", 0.5339, 0.5139, -0.0001], ["Ti", "1a", 0.0268, 0.6843, 0.6059], ["Ti", "1a", 0.0326, 0.5289, 0.88], ["Ti", "1a", 0.0332, 0.4036, 0.1186], ["Ti", "1a", 0.5028, 0.0312, 0.881], ["Ti", "1a", 0.5068, 0.9033, 0.1177], ["Ti", "1a", 0.513, 0.1854, 0.6055], ["O", "1a", 0.0519, 0.7361, 0.5033], ["O", "1a", 0.1441, 0.4228, 0.9917], ["O", "1a", 0.1951, 0.0685, 0.1219], ["O", "1a", 0.1961, 0.2005, 0.8628], ["O", "1a", 0.2625, 0.9171, 0.6417], ["O", "1a", 0.2641, 0.0792, 0.361], ["O", "1a", 0.2765, 0.4159, 0.6436], ["O", "1a", 0.2777, 0.5795, 0.362], ["O", "1a", 0.3115, 0.7134, 0.8593], ["O", "1a", 0.3264, 0.5746, 0.1208], ["O", "1a", 0.4269, 0.895, 0.9923], ["O", "1a", 0.4851, 0.2374, 0.5029], ["O", "1a", 0.5912, 0.8426, 0.222], ["O", "1a", 0.5931, 0.0519, 0.7685], ["O", "1a", 0.6963, 0.2831, 0.9119], ["O", "1a", 0.7058, 0.1949, 0.0782], ["O", "1a", 0.7503, 0.892, 0.6322], ["O", "1a", 0.7642, 0.0773, 0.3612], ["O", "1a", 0.7765, 0.5779, 0.3605], ["O", "1a", 0.7882, 0.3917, 0.6301], ["O", "1a", 0.7912, 0.7577, 0.907], ["O", "1a", 0.7968, 0.6724, 0.0816], ["O", "1a", 0.941, 0.5456, 0.767], ["O", "1a", 0.9497, 0.34, 0.2235]], "relaxed_in": "r²SCAN", "starting_structure": "a guess, made by putting other elements into another crystal's structure, and relaxing or resizing it with learned potentials"}, "ground_state": {"method": "r²SCAN", "program": "dft", "energy_above_hull_meV_per_atom": 7, "band_gap_eV": 2.55, "band_gap_with_spin_orbit_eV": 2.48, "magnetic_order": "none"}, "run_times": {"this_property": ["HSE06 single point with band energies (38 atoms, 30 k-points, bands at 7 k-points): 75 s on 32 vCPUs (AMD EPYC).", "HSE06 single point with band energies (38 atoms, 9 k-points, bands at 1 k-point): 35 s on 16 vCPUs (AMD EPYC).", "HSE06+SOC single point with band energies (38 atoms, 9 k-points, bands at 1 k-point): 3.0 min on 32 vCPUs (AMD EPYC).", "Together these used 2.4 vCPU-hours."]}}